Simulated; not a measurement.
{"material": "amorphous Al₄₃Si₃₄Y₂₃ oxide", "family": "silicate, aluminate and oxynitride glasses", "design": {"Al": 43, "Mg": 0, "Sr": 0, "La": 0, "Y": 23, "Sc": 0, "Ta": 0, "Ti": 0, "nitrogen": 0}, "nominal_atomic_percent": {"Al": 16.11, "Si": 12.73, "Y": 8.61, "O": 62.55}, "method": "One small cell of this glass, which a learned potential quenched from the melt. r²SCAN in the DFT code relaxed the atoms without spin, in a cell whose volume the potential had set, and HSE06 was run on the result. A gap lies between a cell's highest filled and lowest empty levels at Γ, so tail and defect states count. The formation energy is from the elements' crystals and O₂ and N₂ molecules, with no correction. The quench is many orders of magnitude faster than any real melt's, and the glass has no hydrogen or pores, so a deposited film may be denser or lighter. This composition may crystallise or unmix when it is really melted.", "check_against_measurements": "None of these values has been checked against measurements.", "atoms_in_the_cell": {"Al": 13, "O": 50, "Si": 10, "Y": 7}, "shows_crystalline_order": false, "formation_energy_ev_per_atom": -3.218, "r2scan_gap_ev": 4.048, "hse06_gap_ev": 5.126, "relaxation": {"converged": true, "steps": 7, "energy_change_ev": -0.079, "largest_force_left_ev_per_angstrom": 0.049}, "structure_from_the_learned_potential": {"cubic_cell_side_angstrom": 10.144, "positions_angstrom": {"Al": [[7.626, 4.021, 8.192], [9.261, 7.064, 4.993], [1.465, 1.282, 9.825], [7.907, 8.54, 2.956], [6.348, 6.32, 3.144], [2.723, 4.186, 0.366], [3.031, 9.273, 1.705], [1.307, 1.806, 6.686], [10.12, 0.06, 1.78], [7.967, 1.563, 0.141], [4.57, 2.228, 5.507], [0.329, 4.035, 8.807], [7.614, 2.645, 5.421]], "O": [[3.741, 8.446, 0.329], [5.172, 9.278, 4.712], [7.056, 0.112, 9.867], [3.173, 5.912, 0.725], [6.721, 8.315, 7.526], [7.833, 6.91, 3.919], [2.854, 2.283, 0.223], [8.88, 4.703, 9.172], [9.841, 5.298, 4.821], [8.093, 7.312, 9.437], [1.64, 0.029, 1.122], [8.404, 1.104, 5.637], [9.722, 1.254, 0.47], [0.886, 7.594, 5.013], [6.132, 2.252, 6.282], [4.464, 0.089, 2.126], [0.674, 4.911, 7.325], [9.021, 7.046, 6.779], [7.811, 3.209, 3.845], [6.519, 7.623, 1.96], [8.918, 8.925, 4.587], [1.644, 7.327, 9.119], [5.136, 6.263, 4.449], [9.099, 9.311, 7.91], [3.079, 8.86, 6.682], [0.668, 0.299, 5.952], [4.908, 0.038, 7.93], [4.441, 6.828, 8.753], [0.818, 2.369, 8.343], [0.715, 3.028, 5.51], [3.981, 3.741, 4.964], [0.762, 6.399, 2.567], [4.007, 5.755, 6.592], [2.08, 0.211, 8.443], [7.652, 2.353, 8.721], [8.976, 4.517, 1.931], [10.073, 0.827, 3.394], [3.631, 4.273, 8.887], [9.242, 8.674, 1.783], [2.848, 3.753, 2.208], [2.549, 5.798, 4.261], [2.603, 8.296, 3.062], [8.455, 3.836, 6.524], [0.992, 4.494, 0.203], [6.294, 4.756, 2.373], [6.989, 10.064, 2.983], [7.087, 2.548, 1.348], [5.018, 1.617, 3.905], [3.168, 1.481, 6.46], [6.12, 4.881, 7.997]], "Si": [[5.478, 0.078, 3.47], [1.71, 7.13, 3.678], [9.576, 0.266, 4.839], [3.391, 0.12, 7.467], [3.917, 5.312, 4.989], [4.576, 5.272, 8.108], [8.258, 7.912, 7.936], [10.015, 4.328, 6.079], [3.099, 7.087, 9.801], [7.595, 3.76, 2.354]], "Y": [[7.081, 0.53, 7.61], [0.87, 4.238, 3.062], [9.665, 6.281, 0.615], [4.983, 7.903, 6.27], [6.096, 8.406, 10.126], [0.955, 8.434, 7.222], [4.472, 2.423, 1.825]]}}, "structure_relaxed_by_dft": {"cubic_cell_side_angstrom": 10.144, "positions_angstrom": {"Al": [[7.629, 4.012, 8.192], [9.241, 7.067, 4.988], [1.495, 1.284, 9.824], [7.889, 8.544, 2.961], [6.334, 6.317, 3.127], [2.73, 4.232, 0.373], [3.028, 9.276, 1.7], [1.297, 1.808, 6.672], [10.105, 0.043, 1.774], [7.947, 1.557, 0.158], [4.582, 2.245, 5.523], [0.334, 4.031, 8.806], [7.607, 2.647, 5.424]], "O": [[3.766, 8.472, 0.322], [5.22, 9.245, 4.702], [7.032, 0.109, 9.868], [3.203, 5.942, 0.718], [6.754, 8.317, 7.531], [7.832, 6.897, 3.89], [2.872, 2.297, 0.242], [8.883, 4.692, 9.174], [9.815, 5.293, 4.81], [8.115, 7.297, 9.437], [1.628, 0.017, 1.107], [8.394, 1.109, 5.643], [9.696, 1.262, 0.5], [0.859, 7.601, 4.97], [6.132, 2.273, 6.315], [4.426, 0.115, 2.162], [0.688, 4.897, 7.324], [9.035, 7.037, 6.788], [7.784, 3.194, 3.843], [6.495, 7.625, 1.952], [8.877, 8.927, 4.619], [1.696, 7.348, 9.078], [5.144, 6.283, 4.454], [9.123, 9.295, 7.941], [3.045, 8.876, 6.628], [0.653, 0.3, 5.948], [4.916, 10.119, 7.829], [4.473, 6.854, 8.746], [0.827, 2.362, 8.344], [0.713, 3.04, 5.49], [4.027, 3.761, 4.952], [0.79, 6.343, 2.562], [4.012, 5.768, 6.603], [2.113, 0.204, 8.445], [7.655, 2.345, 8.734], [8.946, 4.506, 1.945], [10.035, 0.799, 3.389], [3.642, 4.3, 8.898], [9.238, 8.649, 1.801], [2.841, 3.793, 2.218], [2.566, 5.817, 4.303], [2.596, 8.268, 3.033], [8.467, 3.817, 6.536], [1.002, 4.509, 0.194], [6.256, 4.737, 2.373], [6.978, 10.074, 2.954], [7.053, 2.552, 1.348], [5.043, 1.611, 3.936], [3.167, 1.495, 6.46], [6.136, 4.898, 7.997]], "Si": [[5.475, 0.077, 3.472], [1.717, 7.109, 3.67], [9.554, 0.259, 4.842], [3.384, 0.113, 7.436], [3.942, 5.329, 5.004], [4.586, 5.293, 8.115], [8.279, 7.905, 7.942], [10.016, 4.336, 6.079], [3.127, 7.116, 9.798], [7.561, 3.75, 2.357]], "Y": [[7.1, 0.531, 7.61], [0.838, 4.202, 3.074], [9.628, 6.252, 0.633], [4.981, 7.94, 6.306], [6.111, 8.369, 10.101], [0.955, 8.412, 7.211], [4.456, 2.454, 1.876]]}}, "run_times": ["a learned potential's quench at 7 K/ps in LAMMPS, 4 melts to a run, 4 runs (398 to 403 atoms): 3,809 to 3,970 s each on 4 vCPUs (AMD EPYC).", "a learned potential's quench of 6 small cells in LAMMPS (80 atoms): 246 s on 4 vCPUs (AMD EPYC).", "r²SCAN relaxation, 6 runs (80 to 83 atoms): 24 to 79 s each on 16 vCPUs (AMD EPYC, Intel Xeon).", "r²SCAN single point, 6 runs (80 to 83 atoms): 5 to 13 s each on 16 vCPUs (AMD EPYC, Intel Xeon).", "HSE06 single point, 6 runs (80 to 83 atoms): 11 to 19 s each on 16 vCPUs (AMD EPYC)."]}